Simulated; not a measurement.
{"series": "Local modes of an interstitial H paired with another defect, in zinc-blende AlAs", "what_changes": "the partner, with the pair's charge", "about": "These values are gathered from the members' own records, and the series may have further members that aren't given here. A pair of members is compared in the methods that have both. The methods disagree on it if two put it in opposite orders, each by more than any stated margin, and it's otherwise too close to tell if one is within that margin. Signs are counted likewise. A percentage is null where the mean size is within the margin. Agreement between methods doesn't show that they're right.", "quantities": [{"quantity": "the harmonic wavenumber of the highest local vibrational mode of the defect's light atoms and their neighbours, in cm⁻¹", "methods_and_checks": ["Plane-wave PAW DFT in VASP, by finite displacements, in cells of 64 to 224 sites. Each method relaxes the defect itself, on one fixed lattice. A mode counts as local only outside the host's phonon bands, so a defect with none may still vibrate faster than one whose mode lies in a gap between them. Another method's value is for the mode that is highest in r²SCAN, though it may not be that method's own highest. It's r²SCAN's value times their ratio, which may be from a smaller cell or fewer k-points. A small v is a vacancy. For modes of H, r²SCAN passed a check against 43 measured lines, mostly stretches, in Si, Ge, III–V and II–VI compounds and oxides. Taking the anharmonic fundamental where one is given, it was 3.3% off on average and 12% at worst, and its changes between defects in one host were 15% off, with the right sign in all 61 that were over 3%. Ten of those stretches have only a harmonic value, which was 5% too high on average. With the same anharmonic shifts, HSE06 was about 4% off (mostly too high), PBEsol 6% (mostly too low) and RPBE 3%."], "members": [{"member": "v_Al–H_i(-2)", "note": "In r²SCAN it lies 438% above the host's phonon bands. The light atom with the largest share is H (99%), which is nearest to As at 1.51 Å.", "r²SCAN": 2171.0, "HSE06": 2176.0, "PBEsol": 1992.0, "RPBE": 2076.0}, {"member": "v_Al–H_i(0)", "note": "In r²SCAN it lies 449% above the host's phonon bands. The light atom with the largest share is H (99%), which is nearest to As at 1.51 Å. Its spin is undecided.", "r²SCAN": 2218.0, "HSE06": 2226.0, "PBEsol": 2061.0, "RPBE": 2128.0}, {"member": "v_As–H_i(+2)", "note": "In r²SCAN it lies 280% above the host's phonon bands. The light atom with the largest share is H (97%), which is nearest to Al at 1.66 Å.", "r²SCAN": 1535.0, "HSE06": 1542.0, "PBEsol": 1414.0, "RPBE": 1460.0}, {"member": "v_As–H_i(-1)", "note": "In r²SCAN it lies 326% above the host's phonon bands. The light atom with the largest share is H (98%), which is nearest to Al at 1.64 Å and Al at 1.87 Å.", "r²SCAN": 1718.0, "HSE06": 1714.0, "PBEsol": 1664.0, "RPBE": 1709.0}, {"member": "v_As–H_i(-2)", "note": "In r²SCAN it lies 361% above the host's phonon bands. The light atom with the largest share is H (98%), which is nearest to Al at 1.62 Å and Al at 1.83 Å.", "r²SCAN": 1859.0, "HSE06": 1835.0, "PBEsol": 1787.0, "RPBE": 1829.0}, {"member": "v_As–H_i(0)", "note": "In r²SCAN it lies 172% above the host's phonon bands. The light atom with the largest share is H (99%), which is nearest to Al at 1.83 Å and Al at 1.84 Å. It's sensitive to the cell's size.", "r²SCAN": 1099.0, "PBEsol": 1146.0, "RPBE": 1162.0}, {"member": "H_i–H_i(0)", "note": "In r²SCAN it lies 878% above the host's phonon bands. The light atom with the largest share is H (50%), which is nearest to H at 0.76 Å.", "r²SCAN": 3949.0, "HSE06": 3965.0, "PBEsol": 3615.0, "RPBE": 3833.0}, {"member": "Be_Al–H_i(0)", "note": "In r²SCAN it lies 423% above the host's phonon bands. The light atom with the largest share is H (99%), which is nearest to As at 1.53 Å and Be at 1.78 Å.", "r²SCAN": 2113.0, "HSE06": 2145.0, "PBEsol": 1959.0, "RPBE": 2009.0}, {"member": "C_As–H_i(-2)", "note": "In r²SCAN it lies 219% above the host's phonon bands. The light atom with the largest share is H (99%), which is nearest to Al at 1.79 Å and Al at 1.79 Å.", "r²SCAN": 1286.0, "HSE06": 1238.0, "PBEsol": 1162.0, "RPBE": 1192.0}, {"member": "C_As–H_i(0)", "note": "In r²SCAN it lies 567% above the host's phonon bands. The light atom with the largest share is H (93%), which is nearest to C at 1.13 Å.", "r²SCAN": 2692.0, "HSE06": 2790.0, "PBEsol": 2684.0, "RPBE": 2700.0}, {"member": "O_As–H_i(+2)", "note": "In r²SCAN it lies 765% above the host's phonon bands. The light atom with the largest share is H (94%), which is nearest to O at 0.98 Å.", "r²SCAN": 3493.0, "HSE06": 3581.0, "PBEsol": 3309.0, "RPBE": 3395.0}, {"member": "O_As–H_i(0)", "note": "In r²SCAN it lies 301% above the host's phonon bands. The light atom with the largest share is H (98%), which is nearest to Al at 1.69 Å and Al at 1.86 Å.", "r²SCAN": 1618.0, "HSE06": 1605.0, "PBEsol": 1586.0, "RPBE": 1622.0}, {"member": "Si_Al–H_i(0)", "note": "In r²SCAN it lies 345% above the host's phonon bands. The light atom with the largest share is H (97%), which is nearest to Si at 1.54 Å.", "r²SCAN": 1795.0, "HSE06": 1766.0, "PBEsol": 1640.0, "RPBE": 1695.0}, {"member": "Te_As–H_i(0)", "note": "In r²SCAN it lies 285% above the host's phonon bands. The light atom with the largest share is H (98%), which is nearest to Al at 1.67 Å.", "r²SCAN": 1555.0, "HSE06": 1543.0, "PBEsol": 1439.0, "RPBE": 1481.0}], "agreement": {"margin": 10.0, "all methods": {"on_each_member's_sign": {"agree": 14, "disagree": 0}, "on_each_pair's_order": {"agree": 89, "disagree": 1, "too_close_to_tell": 1}}, "PBEsol against r²SCAN": {"on_each_member's_sign": {"agree": 14, "disagree": 0}, "on_each_pair's_order": {"agree": 90, "disagree": 1}, "mean_difference": -117.0, "mean_absolute_difference_as_percent_of_the_mean_size": 6.0, "mean_absolute_difference_in_changes_between_members_as_percent_of_their_mean_size": 11.8}, "RPBE against r²SCAN": {"on_each_member's_sign": {"agree": 14, "disagree": 0}, "on_each_pair's_order": {"agree": 90, "disagree": 1}, "mean_difference": -57.9, "mean_absolute_difference_as_percent_of_the_mean_size": 3.3, "mean_absolute_difference_in_changes_between_members_as_percent_of_their_mean_size": 6.9}, "HSE06 against r²SCAN": {"on_each_member's_sign": {"agree": 13, "disagree": 0}, "on_each_pair's_order": {"agree": 77, "disagree": 0, "too_close_to_tell": 1}, "mean_difference": 9.54, "mean_absolute_difference_as_percent_of_the_mean_size": 1.4, "mean_absolute_difference_in_changes_between_members_as_percent_of_their_mean_size": 5.5}}}]}